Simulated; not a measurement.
{"series": "Clean interfaces of RuAl(110) with liners and caps", "what_changes": "the partner, with the strain and turn that fit it", "about": "These values are gathered from the members' own records, and the series may have further members that aren't given here. A pair of members is compared in the methods that have both. The methods disagree on it if two put it in opposite orders, each by more than any stated margin, and it's otherwise too close to tell if one is within that margin. Signs are counted likewise. A percentage is null where the mean size is within the margin. Agreement between methods doesn't show that they're right.", "quantities": [{"quantity": "the work of adhesion, in J/m²", "methods_and_checks": ["The other methods are single points on those structures, scaled to their own volumes of the wire. This sort missed its lab check, of works of adhesion. Differences between pairs were off by 1.35 J/m², or 143% of their measured size. Ours was the weakest of the one to three interfaces that we calculated for a pair. Those are at 0 K, and their bare faces can be far more reactive than real ones, while most measurements were made hot."], "members": [{"member": "coincidence interface of RuAl(110) with Al-terminated α-Al2O3(0001)", "note": "The searches didn't all end on one form, so a lower one may have been missed. Atoms of the wire have joined the partner's first layer, which is of their element, and so changed its termination. The work of separation splits that layer arbitrarily. The slab has an electronic state 0.06 eV below the one in which it was relaxed. The works take that state, with no new relaxation. For the slab the DFT code warned of lost_moment (in PBEsol and RPBE). For the parted cell the DFT code warned of lost_moment (in PBEsol). For the cell that is parted in the wire the DFT code warned of lost_moment (in PBEsol) and unconfirmed_state (in r²SCAN).", "r²SCAN": 1.97, "r²SCAN+rVV10": 2.38, "PBEsol": 2.11, "RPBE": 1.42}, {"member": "coincidence interface of RuAl(110) with N-terminated TiN(111)", "note": "For the cell that is parted in the wire the DFT code warned of lost_moment (in PBEsol).", "r²SCAN": 2.64, "r²SCAN+rVV10": 3.27, "PBEsol": 3.21, "RPBE": 1.91}, {"member": "coincidence interface of RuAl(110) with Si-terminated 3C-SiC(111)", "note": "For the parted cell the DFT code warned of changed_order (in r²SCAN, r²SCAN+rVV10, PBEsol and RPBE) and unconfirmed_state (in PBEsol and RPBE). For the cell that is parted in the wire the DFT code warned of lost_moment (in PBEsol) and unconfirmed_state (in PBEsol).", "r²SCAN": 3.78, "r²SCAN+rVV10": 4.27, "PBEsol": 4.19, "RPBE": 3.31}, {"member": "coincidence interface of RuAl(110) with hcp Co(0001)"}, {"member": "coincidence interface of RuAl(110) with Ti-terminated TiN(111)", "r²SCAN": 4.7, "r²SCAN+rVV10": 5.22, "PBEsol": 4.8, "RPBE": 4.02}, {"member": "coincidence interface of RuAl(110) with Ti(0001)", "note": "The partner is strained by up to 4.2%, which a thick film wouldn't be. For the parted cell the DFT code warned of lost_moment (in PBEsol) and unconfirmed_state (in PBEsol and RPBE).", "r²SCAN": 4.82, "r²SCAN+rVV10": 5.32, "PBEsol": 5.01, "RPBE": 4.19}, {"member": "coincidence interface of RuAl(110) with Ta-terminated WC-type TaN(0001)", "r²SCAN": 5.07, "r²SCAN+rVV10": 5.66, "PBEsol": 5.19, "RPBE": 4.38}, {"member": "coincidence interface of RuAl(110) with O-terminated α-quartz SiO2(0001)", "note": "The searches didn't all end on one form, so a lower one may have been missed. Every layer of the partner has left its own lattice, by 0.17 Å or more, so the values are for that distorted crystal. The bare, oxygen-rich face pairs its oxygens in ways that differ from case to case, and the lowest wasn't searched for, so its works may be high. The superlattice has an electronic state 0.10 eV below the one in which it was relaxed. The works take that state, with no new relaxation. For the superlattice the DFT code warned of lost_moment (in PBEsol and RPBE). For the parted cell the DFT code warned of lost_moment (in PBEsol and RPBE). For the cell that is parted in the wire the DFT code warned of lost_moment (in PBEsol and RPBE) and unconfirmed_state (in PBEsol and RPBE). For the parted cell with a perfect face the DFT code warned of lost_moment (in PBEsol and RPBE). ", "r²SCAN": 5.44, "r²SCAN+rVV10": 5.79, "PBEsol": 5.27, "RPBE": 4.41}]}]}